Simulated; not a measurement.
{"material": "Fm-3m PbSe(100) on Pnma Ba₅P₄(010)", "family": "junctions of semiconductors and insulators", "design": {"substrate": "Ba5P4", "film": "PbSe", "fit": 1}, "method": "Our DFT code. r²SCAN+rVV10 with PAW at 480 eV and a dipole correction, on two stoichiometric slabs that meet at one interface, in vacuum. A metal's slab is about 12 Å thick, and another's about 18 to 22 Å, or less in the densest crystals. The learned potential PET-MAD, with D3, thins the strained film, relaxes each slab's far face, and searches the placings of a few stored endings. It moves a magnetic metal, and some other magnets, only as a whole, and those thin as a usual metal does. For up to three pairs of endings, DFT then relaxes up to 6 Å on each side of the interface, with the rest of the film rigid, and the same atoms of each slab alone. The values are those of the pair with the highest work of separation less the cost of its two cuts, which is the potential's less what the bare slabs gain in DFT. Band edges are the unstrained bulk crystals' in HSE06, plus spin–orbit shifts from r²SCAN in VASP where an element is as heavy as Cu (in a magnet, only with Se, Br, Te or I). They are lined up by the atoms' potentials in each slab's middle, and followed to the interface along any field there. Where a metal's carriers enter r²SCAN's own bands, they are read just behind the relaxed atoms. The crystals were relaxed once beforehand in VASP's r²SCAN+rVV10, and PET-MAD ranked their faces.", "check_against_measurements": {"summary": "The valence offsets were compared with published measurements on 103 pairs, whatever face was measured, and the conduction offsets on 40, many of them derived from measured gaps. They were 0.91 and 0.93 eV off (root mean square). Half of the valence offsets were within 0.38 eV, but 19 missed by over 1 eV, and the worst by 3.9 eV. Sorted afterwards, those with a face that is said to be made neutral by a partly filled plane, or with a warning of a field, did no better than predicting no change, and those with a gap of over 6 eV were about 1.2 eV off. The work and the dipole are unchecked. About a fifth of the library was added after this comparison: most of its magnets, ordered alloys and semimetals, every crystal of over 24 atoms, and those with Pr, Nd or a noble gas.", "properties": {"valence offset": {"bar": "missed, with a mean error in a change of 0.92 eV, against a bar of 0.35 and 1.76 for predicting no change", "least_change_taken_as_resolved": "0.95 eV"}, "conduction offset": {"bar": "missed, with a mean error in a change of 0.70 eV, against a bar of 0.35 and 1.42 for predicting no change", "least_change_taken_as_resolved": "0.95 eV"}}}, "known_limit": "Our DFT code often warns that a k-mesh, which is shifted off Γ, lacks the crystal's symmetry. For 107 bulk crystals with that warning, the HSE06 gaps were within 0.1 eV of VASP's. Its effect on the slabs is untested.", "no_result": "The band edges of bulk Ba₅P₄ couldn't be calculated, so no DFT was run on the interface. The electrons did not reach self-consistency.", "run_times": ["structure search with the learned potential PET-MAD and D3 (118 atoms): 166 s on 16 vCPUs (AMD EPYC).", "r²SCAN+rVV10 potentials and edges of a bulk crystal in our DFT code, 2 runs (2 to 36 atoms): 4 to 35 s each on 16 vCPUs (AMD EPYC, Intel Xeon).", "HSE06 band edges of a bulk crystal in our DFT code (36 atoms): 22 s on 60 vCPUs (AMD EPYC).", "HSE06 band edges of a bulk crystal in our DFT code (2 atoms): 6 s on 16 vCPUs (AMD EPYC)."]}